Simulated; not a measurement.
{"formula": "FrBiF6", "space_group": "R-3", "property": "Bader charges", "method": {"name": "r²SCAN, with Bader's analysis of the density", "program": "our DFT code", "known_error": "In our tests on over 100 crystals, our DFT code's and VASP's mean charges of an element differed by 0.01 e in the median, and by about 0.3 e at most, in perchlorates, where our DFT code's match a calculation with all the electrons."}, "notes": ["A Bader charge is not an oxidation state: in a salt it's usually smaller, and in an alloy it also counts how the atoms share the space.", "Our own script averages the atoms' charges, and gives any maximum of the density on a bond between two like atoms of a non-metal or metalloid to those atoms.", "The values leave out spin–orbit coupling.", "The remaining notes are on the crystal's structure and ground state.", "Nearly all the compounds of Fr from which the hull is built are copies of like elements' compounds, so a missing competing phase is likelier than usual.", "The gap of a halide in r²SCAN is typically 25 to 35% too narrow, by our tests.", "With spin–orbit coupling a gap in r²SCAN is usually too narrow, so it needn't be nearer the real one than the gap without."], "structure": {"cell": {"a": 8.078, "c": 8.345}, "sites": [["Fr", "3a", 0, 0, 0], ["Bi", "3b", 0, 0, 0.5], ["F", "18f", 0.0473, 0.2198, 0.642]], "relaxed_in": "r²SCAN", "starting_structure": "a guess, made by putting other elements into another crystal's structure, with its cell estimated from like compounds, by learned potentials and a fit to DFT's volumes"}, "values": {"mean_charges_e": {"Fr": 0.98, "Bi": 3.01, "F": -0.66}, "mean_basin_volumes_Å3": {"Fr": 40.2, "Bi": 11.6, "F": 17.5}}, "ground_state": {"method": "r²SCAN", "program": "our DFT code", "energy_above_hull_meV_per_atom": 0, "magnetic_order": "none"}, "run_times": {"this_property": ["Our DFT code, r²SCAN single point with Bader charges (8 atoms, 250 k-points): 12 s on 4 vCPUs (Intel Xeon)."]}}